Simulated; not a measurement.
{"formula": "CuCm2O4", "space_group": "I4/mmm", "property": "magnetic ground state among collinear orders", "method": {"name": "r²SCAN", "program": "dft", "known_error": "On compounds of Ce, Yb and the actinides in our tests, it told rightly whether a magnet has a net moment or is an antiferromagnet in 29 of 41, and gave moments to 30 of 43 that have no magnetic order."}, "notes": ["The moments are spins alone, and a site's is that within a sphere whose radius is about 0.4 of its atom's shortest bond.", "The values with spin–orbit coupling rest on a further run, with no atom moved and the spins started along c. All the others leave it out.", "Nearly all the compounds of Cm from which the hull is built are copies of like elements' compounds, so a missing competing phase is likelier than usual.", "The fillings of the 5f orbitals in these states weren't compared, so some of the difference between them may not be a coupling of the spins.", "Without a U, r²SCAN can turn an insulating oxide or halide with moments into a metal.", "r²SCAN can give a metal moments that are too large, or that the real one lacks, and can choose the wrong order."], "caution": "Some of these results are doubtful; see the notes after them.", "values": {"magnetic_order": "antiferromagnetic", "kind_of_order_is_decided_in_this_method": true, "net_moment_μB_per_formula_unit": 0.0, "site_moments_μB": {"Cu": [0.42, -0.42], "Cm": [6.32, -6.32]}, "with_spin_orbit": {"sizes_of_spin_moments_μB": {"Cu": 0.37, "Cm": 6.12}}, "without_it_on_the_same_k_points": {"sizes_of_spin_moments_μB": {"Cu": 0.42, "Cm": 6.32}}, "list_of_orders": [{"order": "the ground state's order (spins opposed in half of the Cm–Cu pairs at 3.30 Å, all of the Cm–Cm pairs at 3.58 Å, half at 3.72 Å, all of the Cu–Cu pairs at 3.92 Å, half of the Cm–Cu pairs at 4.27 Å and none of the Cm–Cm pairs at 5.31 Å)", "energy_meV_per_magnetic_atom": -34}, {"order": "spins opposed in half of the Cm–Cu pairs at 3.30 Å, none of the Cm–Cm pairs at 3.58 Å, half at 3.72 Å, all of the Cu–Cu pairs at 3.92 Å, all of the Cm–Cu pairs at 4.27 Å and all of the Cm–Cm pairs at 5.31 Å", "energy_meV_per_magnetic_atom": -27}, {"order": "spins opposed in half of the Cm–Cu pairs at 3.30 Å, none of the Cm–Cm pairs at 3.58 Å, half at 3.72 Å, all of the Cu–Cu pairs at 3.92 Å, none of the Cm–Cu pairs at 4.27 Å and all of the Cm–Cm pairs at 5.31 Å", "energy_meV_per_magnetic_atom": -26}, {"order": "parallel spins (no moment on Cu)", "energy_meV_per_magnetic_atom": 0}]}, "structure": {"cell": {"a": 3.922, "c": 12.115}, "sites": [["Cu", "2a", 0, 0, 0], ["Cm", "4e", 0, 0, 0.3518], ["O", "4c", 0, 0.5, 0], ["O", "4d", 0, 0.5, 0.25]], "relaxed_in": "r²SCAN", "starting_structure": "a guess, made by putting other elements into another crystal's structure, with its cell estimated from like compounds, by learned potentials and a fit to DFT's volumes"}, "ground_state": {"method": "r²SCAN", "program": "dft", "energy_above_hull_meV_per_atom": 0}, "notes_on_the_results": {"notes": ["By their coarse meshes of k-points, the list's energies can be several meV off.", "Spins are opposed in all of the Cm–Cm pairs at 3.59 Å and in half at 3.71 Å. The pairs that O bridges at over 140° are Cu–O–Cu at 3.92 Å (180°), all opposed; and Cm–O–Cm at 5.32 Å (180°), all parallel.", "This is the lowest state found from 11 collinear starts. The list's distances and energies, per Cm, are from rougher runs with fewer k-points, on the structure relaxed from parallel spins. With the two compared states relaxed and with the full k-points, this state lies 33 meV per Cm below parallel spins. The list leaves out further states, from −20 up.", "Spin–orbit coupling takes the ground state's density of states at the Fermi level from 0.19 to 0.31 per eV per atom."]}}